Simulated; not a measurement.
{"formula": "SrCu5As3", "space_group": "Cmcm", "property": "plasma frequency and Fermi velocity", "method": {"name": "r²SCAN", "program": "The DFT code and BoltzTraP2 26.3.1", "known_error": "In our tests on 28 metals, its plasma frequencies missed the measured ones by 13% in the median and were mostly too high, most of all in the magnets Fe and FeSn, at 1.7 and 2.6 times the measured."}, "notes": ["BoltzTraP2 interpolated the bands from 918 irreducible k-points. The sums over the Fermi surface are at 300 K, without spin–orbit coupling. The plasma frequency is Drude's, unscreened. All electrons are taken to have one mean free path λ, which isn't calculated. Correlations that make electrons heavier are left out."], "values": {"plasma_frequency_eV": 3.46, "rms_fermi_velocity_1e5_m_per_s": 4.72, "resistivity_times_mean_free_path_1e-16_ohm_m2": 20.7, "lowest_plasma_frequency_eV": 2.25, "highest_plasma_frequency_eV": 4.41, "resistivity_times_mean_free_path_along_best_axis_1e-16_ohm_m2": 13.1, "resistivity_times_mean_free_path_along_worst_axis_1e-16_ohm_m2": 42.7}, "structure": {"cell": {"a": 3.932, "b": 12.55, "c": 12.138}, "sites": [["Sr", "4c", 0, 0.1644, 0.25], ["Cu", "4a", 0, 0, 0], ["Cu", "8f", 0, 0.1876, 0.5623], ["Cu", "8f", 0, 0.446, 0.1457], ["As", "4c", 0, 0.8803, 0.25], ["As", "8f", 0, 0.3784, 0.5493]], "relaxed_in": "r²SCAN", "starting_structure": "a guess, made by putting other elements into another crystal's structure, and relaxing or resizing it with learned potentials"}, "ground_state": {"method": "r²SCAN", "program": "dft", "energy_above_hull_meV_per_atom": 1, "magnetic_order": "none"}, "notes_on_the_results": {"notes": ["The plasma frequency is 4.41 eV along a, 3.39 along b and 2.25 along c, with a root mean square of 3.46. On their own k-mesh, these sums have 0.34 states per eV and atom at the Fermi level.", "The resistivity times λ is 13.1 × 10⁻¹⁶ Ω m² along a, 21.9 along b and 42.7 along c, with a harmonic mean of 20.7."]}, "run_times": {"this_property": ["r²SCAN single point with band energies, 8 runs (18 atoms, 180 k-points): from 36 s (bands at 459 k-points) to 2.6 min (bands at 320 k-points) on 16 vCPUs, summing to 10 min.", "BoltzTraP2, band interpolation and Boltzmann transport, 4 runs (18 atoms, 8 bands): from 4 s (66 irreducible k-points) to 6 s (918 irreducible k-points) on 4 vCPUs (AMD EPYC), summing to 19 s.", "Together these used 2.8 vCPU-hours."]}}